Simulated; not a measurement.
{"formula": "GdSeBr", "space_group": "Pmmn", "property": "magnetic ground state among collinear orders", "method": {"name": "r²SCAN+rVV10", "program": "dft", "known_error": "On compounds whose moments are Gd's in our tests, it told rightly whether a magnet has a net moment or is an antiferromagnet in 74 of 88, and gave a net moment to 14 of the 68 antiferromagnets. Its competing phases and elements may have used any of our builds. Put on one zero, their energies agreed within 0.13 meV per atom in nine of ten, but about one magnetic run in fifty ended in another state."}, "notes": ["The moments are spins alone, and a site's is that within a sphere whose radius is about 0.4 of its atom's shortest bond.", "The gap in r²SCAN+rVV10 is typically 20 to 30% too narrow, by our tests."], "caution": "Some of these results are doubtful; see the notes after them.", "values": {"magnetic_order": "antiferromagnetic", "kind_of_order_is_decided_in_this_method": true, "net_moment_μB_per_formula_unit": 0.0, "site_moments_μB": {"Gd": [6.98, -6.98]}, "list_of_orders": [{"order": "the ground state's order (spins opposed in all of the Gd–Gd pairs at 4.18 Å, half at 4.25 Å, all at 5.67 Å and half at 6.58 Å)", "energy_meV_per_magnetic_atom": -4.1}, {"order": "spins opposed in none of the Gd–Gd pairs at 4.18 Å, half at 4.25 Å, all at 5.67 Å and half at 6.58 Å", "energy_meV_per_magnetic_atom": -3.2}, {"order": "spins opposed in none of the Gd–Gd pairs at 4.18 Å, all at 4.25 Å, none at 5.67 Å and all at 6.58 Å", "energy_meV_per_magnetic_atom": -2.5}, {"order": "spins opposed in none of the Gd–Gd pairs at 4.18 Å, all at 4.25 Å, none at 5.67 Å and none at 6.58 Å", "energy_meV_per_magnetic_atom": -2.5}, {"order": "parallel spins", "energy_meV_per_magnetic_atom": 0}]}, "structure": {"origin_choice": 2, "cell": {"a": 4.178, "b": 5.667, "c": 7.94}, "sites": [["Gd", "2a", 0.25, 0.25, 0.1496], ["Se", "2b", 0.25, 0.75, 0.1023], ["Br", "2b", 0.25, 0.75, 0.6082]], "relaxed_in": "r²SCAN+rVV10", "starting_structure": "a guess, made by putting other elements into another crystal's structure, and relaxing or resizing it with learned potentials"}, "ground_state": {"method": "r²SCAN+rVV10", "program": "dft", "energy_above_hull_meV_per_atom": 19}, "notes_on_the_results": {"notes": ["By their coarse meshes of k-points, the list's energies can be several meV off.", "The crystal's relaxation moved far from the starting structure.", "Another structure of this formula, one built by analogy with a form of GdSBr, in space group P2_1/c, lies 5 meV per atom below the crystal.", "Spins are opposed in all of the Gd–Gd pairs at 4.18 Å and in half at 4.25 Å. The spins form alternating (110) layers, 3.4 Å apart. The pairs that Se bridges at over 140° are Gd–Se–Gd at 5.67 Å (165°), all opposed.", "This is the lowest state found from 12 collinear starts. The list's distances and energies, per Gd, are from rougher runs with fewer k-points, on the structure relaxed from parallel spins. With the full k-points, and relaxed only where that promised a gain, this state lies 4.0 meV per Gd below parallel spins. Relaxing this order promised next to no gain, so its structure is the one to which the parallel start relaxed. The list leaves out further states, from −2.3 up."]}}